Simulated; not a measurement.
{"formula": "Pt3RhTe8", "space_group": "C2/m", "property": "electric field gradients and quadrupole couplings", "method": {"name": "r²SCAN+rVV10", "program": "dft", "known_error": "These runs use's own PAW data, which differ from the ground state's."}, "notes": ["The gradients are for atoms at rest. Vzz is the tensor's principal value of largest size. A site's number counts its element's sites in the structure's order.", "Spin–orbit coupling is left out, which can move the gradients at and beside Pt and Te. In our tests it moved some heavy elements' by next to nothing, and Bi's in Bi₂Se₃ by over half."], "caution": "Some of these results are doubtful; see the notes after them.", "values": {"sites": {"Pt1": {"Vzz_1e21_V_per_m2": 8.54, "asymmetry": 0.04, "Vzz_axis": "along a"}, "Pt2": {"Vzz_1e21_V_per_m2": 8.55, "asymmetry": 0.19, "Vzz_axis": "at 57° to its shortest bond (to Te)"}, "Rh": {"Vzz_1e21_V_per_m2": 3.76, "asymmetry": 0.2}, "Te1": {"Vzz_1e21_V_per_m2": -14.8, "asymmetry": 0.11}, "Te2": {"Vzz_1e21_V_per_m2": -1.59, "asymmetry": 0.01}, "Te3": {"Vzz_1e21_V_per_m2": -14.8, "asymmetry": 0.08}}}, "structure": {"cell": {"a": 10.612, "b": 8.046, "c": 8.759, "beta": 127.3}, "sites": [["Pt", "2a", 0, 0, 0], ["Pt", "4f", 0.25, 0.25, 0.5], ["Rh", "2b", 0, 0.5, 0], ["Te", "4i", 0.2086, 0, 0.6715], ["Te", "4i", 0.2932, 0, 0.3334], ["Te", "8j", 0.0451, 0.2538, 0.836]], "relaxed_in": "r²SCAN+rVV10", "starting_structure": "a guess, made by putting other elements into another crystal's structure, and relaxing or resizing it with learned potentials"}, "ground_state": {"method": "r²SCAN+rVV10", "program": "dft", "energy_above_hull_meV_per_atom": 0, "magnetic_order": "none"}, "notes_on_the_results": {"notes": ["By Löwdin's projections in the DFT code, Pt1's d orbitals hold 8.91 electrons, and dxy + dx²−y² − (dxz + dyz)/2 − dz² is −0.04, with z along the axis of Vzz; Pt2's d orbitals hold 8.91 electrons, and dxy + dx²−y² − (dxz + dyz)/2 − dz² is −0.04, with z along the axis of Vzz. These counts move charge from anions to cations, so they compare only between sites with like neighbours, and to about 0.03 electron. A positive imbalance makes Vzz more positive, but uneven p orbitals, which aren't counted, often outweigh it.", "The gradient at Pt1 and Pt2 is what is left of large parts that cancel.", "At Rh, Te1, Te2 and Te3, a coarser mesh of k-points may change the gradient by up to a quarter, or by 0.04 × 10²¹ V/m² where it is small.", "We haven't compared a gradient at Pt1 and Pt2 with measurement, so the known error doesn't cover it."]}, "run_times": {"this_property": ["r²SCAN+rVV10 single point with electric field gradients (12 atoms, 640 k-points): 80 s on 16 vCPUs (Intel Xeon).", "r²SCAN+rVV10 single point with electric field gradients on a coarser k-mesh as a check (12 atoms, 288 k-points): 58 s on 4 vCPUs (Intel Xeon).", "r²SCAN+rVV10 single point (12 atoms, 288 k-points): 31 s on 16 vCPUs (AMD EPYC).", "Together these used 33 vCPU-minutes."]}}